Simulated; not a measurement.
{"formula": "Cs8PaO6", "space_group": "R-3", "property": "magnetic ground state among collinear orders", "method": {"name": "r²SCAN+rVV10", "program": "dft", "known_error": "On oxides and halides that come out as metals without a U in our tests, it told rightly whether a magnet has a net moment or is an antiferromagnet in 25 of 44, and gave moments to 32 of 38 that have no magnetic order. Its competing phases and elements may have used any of our builds. Put on one zero, their energies agreed within 0.13 meV per atom in nine of ten, but about one magnetic run in fifty ended in another state."}, "notes": ["The values with spin–orbit coupling rest on a further run, with no atom moved and the spins started along c. All the others leave it out.", "The polarisation is averaged over about 0.1 eV.", "Few compounds of Pa have been made, so a missing competing phase is likelier than usual.", "This is the lowest state found from two collinear starts."], "caution": "Some of these results are doubtful; see the notes after them.", "structure": {"cell": {"a": 7.16, "c": 35.185}, "sites": [["Cs", "6c", 0, 0, 0.3333], ["Cs", "18f", 0, 0.3432, 0.9155], ["Pa", "3a", 0, 0, 0], ["O", "18f", 0.0002, 0.7531, 0.9619]], "relaxed_in": "r²SCAN+rVV10", "starting_structure": "a guess, made by putting other elements into another crystal's structure, and relaxing or resizing it with learned potentials"}, "values": {"magnetic_order": "ferromagnetic", "kind_of_order_is_decided_in_this_method": false, "net_moment_μB_per_formula_unit": 0.71, "magnetisation_T": 0.016, "spin_polarisation_at_fermi_level_percent": 1, "with_spin_orbit": {"net_spin_moment_μB_per_formula_unit": 0.92}, "without_it_on_the_same_k_points": {"net_spin_moment_μB_per_formula_unit": 0.92}}, "ground_state": {"method": "r²SCAN+rVV10", "program": "dft", "energy_above_hull_meV_per_atom": 0}, "notes_on_the_results": {"notes": ["The magnetic order is undecided, since no order with opposed spins was tried. The values are for parallel spins. The moment lies between the atoms. DFT often gives a metal weak moments that the real one lacks, so this one's may not be real.", "The ground state's Fermi level lies about 1.0 eV above a gap of about 0.4 eV, with 1 electron between them for every 15 atoms. It isn't a half-metal: the minority spin has a gap of 1.20 eV, but the Fermi level lies 0.20 eV above it. r²SCAN puts the filled 5f levels of protactinium too high and the empty ones too low, which can close a gap, and then makes its magnetic order and spin polarisation unreliable. Such salts are usually insulators, so the real crystal may well have a gap."]}}